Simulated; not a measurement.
{"series": "Ordered monolayers: R = butyl; bare Ru(0001); 3.97 molecules per nm²", "what_changes": "the head", "about": "These values are gathered from the members' own records, and the series may have further members that aren't given here. A pair of members is compared in the methods that have both. The methods disagree on it if two put it in opposite orders, each by more than any stated margin, and it's otherwise too close to tell if one is within that margin. Signs are counted likewise. A percentage is null where the mean size is within the margin. Agreement between methods doesn't show that they're right.", "quantities": [{"quantity": "the energy of the equation, per molecule, in eV", "methods_and_checks": ["Plane-wave PAW DFT in VASP 6.6.1, at 0 K with no vibrations. rev-vdW-DF2 relaxed the structures, and r²SCAN+rVV10, optB88-vdW and BEEF-vdW are single points on those. These calculations missed our marks against measured monolayers, as their changes of work function are off by 69 to 87%, mostly too negative, and their energies are unchecked. A second, harder search of 55 random layers found a packing over 0.1 eV lower for 3 of them, by up to 0.3 eV (16%). It moved their changes of work function, which depend strongly on the packing, by about 0.14 eV (12%) on average, and by up to 1.6 eV."], "members": [{"member": "R–COOH → RCOO* + ½ H₂", "rev-vdW-DF2": -1.58, "r²SCAN+rVV10": -1.73, "optB88-vdW": -1.78, "BEEF-vdW": -1.24}, {"member": "R–C≡CH → RCC* + ½ H₂", "rev-vdW-DF2": -2.82, "r²SCAN+rVV10": -3.02, "optB88-vdW": -2.72, "BEEF-vdW": -2.22}, {"member": "R–NH₂ → RNH₂*", "rev-vdW-DF2": -1.35, "r²SCAN+rVV10": -1.48, "optB88-vdW": -1.47, "BEEF-vdW": -0.84}, {"member": "R–OH → RO* + ½ H₂", "rev-vdW-DF2": -1.05, "r²SCAN+rVV10": -1.13, "optB88-vdW": -1.19, "BEEF-vdW": -0.73}, {"member": "R–PO(OH)₂ → RPO₃* + H₂", "rev-vdW-DF2": -2.23, "r²SCAN+rVV10": -2.46, "optB88-vdW": -2.42, "BEEF-vdW": -1.69}, {"member": "R–PO(OH)₂ → RPO₃H* + ½ H₂", "rev-vdW-DF2": -2.3, "r²SCAN+rVV10": -2.61, "optB88-vdW": -2.5, "BEEF-vdW": -1.71}, {"member": "R–SH → RS* + ½ H₂", "rev-vdW-DF2": -2.42, "r²SCAN+rVV10": -2.57, "optB88-vdW": -2.46, "BEEF-vdW": -1.92}, {"member": "R–SO₃H → RSO₃* + ½ H₂", "rev-vdW-DF2": -2.03, "r²SCAN+rVV10": -2.37, "optB88-vdW": -2.23, "BEEF-vdW": -1.58}], "agreement": {"margin": 0.1, "all methods": {"on_each_member's_sign": {"agree": 8, "disagree": 0}, "on_each_pair's_order": {"agree": 24, "disagree": 0, "too_close_to_tell": 4}}, "r²SCAN+rVV10 against rev-vdW-DF2": {"on_each_member's_sign": {"agree": 8, "disagree": 0}, "on_each_pair's_order": {"agree": 25, "disagree": 0, "too_close_to_tell": 3}, "mean_difference": -0.199, "mean_absolute_difference_as_percent_of_the_mean_size": 10.1, "mean_absolute_difference_in_changes_between_members_as_percent_of_their_mean_size": 15.0}, "optB88-vdW against rev-vdW-DF2": {"on_each_member's_sign": {"agree": 8, "disagree": 0}, "on_each_pair's_order": {"agree": 25, "disagree": 0, "too_close_to_tell": 3}, "mean_difference": -0.124, "mean_absolute_difference_as_percent_of_the_mean_size": 7.5, "mean_absolute_difference_in_changes_between_members_as_percent_of_their_mean_size": 15.9}, "BEEF-vdW against rev-vdW-DF2": {"on_each_member's_sign": {"agree": 8, "disagree": 0}, "on_each_pair's_order": {"agree": 27, "disagree": 0, "too_close_to_tell": 1}, "mean_difference": 0.481, "mean_absolute_difference_as_percent_of_the_mean_size": 24.4, "mean_absolute_difference_in_changes_between_members_as_percent_of_their_mean_size": 17.4}}}, {"quantity": "the change of work function, in eV", "methods_and_checks": ["Plane-wave PAW DFT in VASP 6.6.1, at 0 K with no vibrations. rev-vdW-DF2 relaxed the structures, and r²SCAN+rVV10, optB88-vdW and BEEF-vdW are single points on those. These calculations missed our marks against measured monolayers, as their changes of work function are off by 69 to 87%, mostly too negative, and their energies are unchecked. A second, harder search of 55 random layers found a packing over 0.1 eV lower for 3 of them, by up to 0.3 eV (16%). It moved their changes of work function, which depend strongly on the packing, by about 0.14 eV (12%) on average, and by up to 1.6 eV."], "members": [{"member": "R–COOH → RCOO* + ½ H₂", "rev-vdW-DF2": -1.64, "r²SCAN+rVV10": -1.66, "optB88-vdW": -1.59, "BEEF-vdW": -1.46}, {"member": "R–C≡CH → RCC* + ½ H₂", "rev-vdW-DF2": -1.29, "r²SCAN+rVV10": -1.29, "optB88-vdW": -1.25, "BEEF-vdW": -1.12}, {"member": "R–NH₂ → RNH₂*", "rev-vdW-DF2": -2.71, "r²SCAN+rVV10": -2.76, "optB88-vdW": -2.68, "BEEF-vdW": -2.61}, {"member": "R–OH → RO* + ½ H₂", "rev-vdW-DF2": -1.96, "r²SCAN+rVV10": -1.92, "optB88-vdW": -1.92, "BEEF-vdW": -1.78}, {"member": "R–PO(OH)₂ → RPO₃* + H₂", "rev-vdW-DF2": -1.21, "r²SCAN+rVV10": -1.08, "optB88-vdW": -1.14, "BEEF-vdW": -0.94}, {"member": "R–PO(OH)₂ → RPO₃H* + ½ H₂", "rev-vdW-DF2": -2.55, "r²SCAN+rVV10": -2.53, "optB88-vdW": -2.49, "BEEF-vdW": -2.32}, {"member": "R–SH → RS* + ½ H₂", "rev-vdW-DF2": -1.54, "r²SCAN+rVV10": -1.52, "optB88-vdW": -1.49, "BEEF-vdW": -1.35}, {"member": "R–SO₃H → RSO₃* + ½ H₂", "rev-vdW-DF2": -2.93, "r²SCAN+rVV10": -2.93, "optB88-vdW": -2.87, "BEEF-vdW": -2.69}], "agreement": {"margin": 0.3, "all methods": {"on_each_member's_sign": {"agree": 8, "disagree": 0}, "on_each_pair's_order": {"agree": 22, "disagree": 0, "too_close_to_tell": 6}}, "r²SCAN+rVV10 against rev-vdW-DF2": {"on_each_member's_sign": {"agree": 8, "disagree": 0}, "on_each_pair's_order": {"agree": 22, "disagree": 0, "too_close_to_tell": 6}, "mean_difference": 0.0175, "mean_absolute_difference_as_percent_of_the_mean_size": 1.8, "mean_absolute_difference_in_changes_between_members_as_percent_of_their_mean_size": 7.3}, "optB88-vdW against rev-vdW-DF2": {"on_each_member's_sign": {"agree": 8, "disagree": 0}, "on_each_pair's_order": {"agree": 23, "disagree": 0, "too_close_to_tell": 5}, "mean_difference": 0.05, "mean_absolute_difference_as_percent_of_the_mean_size": 2.5, "mean_absolute_difference_in_changes_between_members_as_percent_of_their_mean_size": 2.0}, "BEEF-vdW against rev-vdW-DF2": {"on_each_member's_sign": {"agree": 8, "disagree": 0}, "on_each_pair's_order": {"agree": 23, "disagree": 0, "too_close_to_tell": 5}, "mean_difference": 0.195, "mean_absolute_difference_as_percent_of_the_mean_size": 9.9, "mean_absolute_difference_in_changes_between_members_as_percent_of_their_mean_size": 7.6}}}]}